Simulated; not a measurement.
{"material": "I-42d AgAlTe₂(103) on R3m MoS₂(0001)", "family": "junctions of semiconductors and insulators", "design": {"substrate": "MoS2 R3m", "film": "AgAlTe2", "fit": 1}, "method": "One abrupt interface between two stoichiometric slabs in vacuum, at 0 K, with the film strained to the substrate. Indices are on the axes of each space group's standard setting. Each crystal was relaxed beforehand in r²SCAN+rVV10 in VASP. The learned potential PET-MAD ranked its faces and endings, and with D3 chose the arrangement, and but for magnetic metals and some other magnets set the film's thinning and inner displacements and each slab's far face, which DFT holds as they are. r²SCAN+rVV10 in our DFT code (PAW, 480 eV, dipole correction) relaxed up to 6 Å on each side of the interface, and the same atoms of each slab alone, for up to three pairs of endings. The values are those of the pair with the highest work of separation less the cost of its two cuts, which is the potential's less what the bare slabs gain in DFT. Band edges are those of the unstrained bulk crystals in HSE06, plus any spin–orbit shift from r²SCAN in VASP, lined up by the atoms' potentials in each slab's middle, and followed to the interface along any field there.", "check_against_measurements": {"summary": "The valence offsets were compared with published measurements on 103 pairs, whatever face was measured, and the conduction offsets on 40, many of them derived from measured gaps. They were 0.91 and 0.93 eV off (root mean square). Half of the valence offsets were within 0.38 eV, but 19 missed by over 1 eV, and the worst by 3.9 eV. Sorted afterwards, those with a face that is said to be made neutral by a partly filled plane, or with a warning of a field, did no better than predicting no change, and those with a gap of over 6 eV were about 1.2 eV off. The work and the dipole are unchecked. About a fifth of the library was added after this comparison: most of its magnets, ordered alloys and semimetals, every crystal of over 24 atoms, and those with Pr, Nd or a noble gas.", "properties": {"valence offset": {"bar": "missed, with a mean error in a change of 0.92 eV, against a bar of 0.35 and 1.76 for predicting no change", "least_change_taken_as_resolved": "0.95 eV"}, "conduction offset": {"bar": "missed, with a mean error in a change of 0.70 eV, against a bar of 0.35 and 1.42 for predicting no change", "least_change_taken_as_resolved": "0.95 eV"}}}, "known_limit": "Our DFT code often warns that a k-mesh, which is shifted off Γ, lacks the crystal's symmetry. For 107 bulk crystals with that warning, the HSE06 gaps were within 0.1 eV of VASP's. Its effect on the slabs is untested.", "warnings": ["Nothing tests how far the two crystals would react in time, or whether this interface could be grown. Other faces, endings or oxygen contents can give very different values."], "caution": "Some of these results are doubtful; see the notes after them.", "substrate": {"formula": "MoS2", "space_group": "R3m", "lattice_lengths_A": [3.178, 3.178, 18.608], "face": "(0001)", "cells_in_the_ending": 1, "outer_planes_before_relaxing": "S, Mo at 1.6 Å", "on_the_relaxed_bare_face": "each element's outermost atom lies at a depth of 0.0 Å for S and 1.6 Å for Mo", "hse06_gap_eV": 1.41, "r2scan_rvv10_gap_without_spin_orbit_coupling_eV": 1.02, "spin_orbit_coupling_included": true, "bare_ionisation_energy_eV": 5.74, "bare_electron_affinity_eV": 4.33}, "film": {"formula": "AgAlTe2", "space_group": "I-42d", "lattice_lengths_A": [6.338, 6.338, 12.03], "face": "(103)", "cells_in_the_ending": 1, "outer_planes_before_relaxing": "Ag, Te at 0.4 Å, Ag at 0.8 Å, Te at 1.2 Å", "on_the_relaxed_bare_face": "each element's outermost atom lies at a depth of 0.0 Å for Te, 1.0 Å for Ag and 2.1 Å for Al", "note": "The lattice lengths are the unstrained crystal's, and the bare levels the strained film's.", "hse06_gap_eV": 1.96, "r2scan_rvv10_gap_without_spin_orbit_coupling_eV": 1.71, "spin_orbit_coupling_included": true, "bare_ionisation_energy_eV": 5.63, "bare_electron_affinity_eV": 3.67}, "fit": "1 cell of AgAlTe₂(103) on 8 of MoS₂(0001), with [010] along [1-210], in 70.0 Å² and 144 atoms; the film is strained by +0.3% and −2.1% in the plane and +0.8% along its normal", "values": {"valence_offset_eV": 0.31, "conduction_offset_eV": 0.86, "work_of_separation_J_per_m2": 0.23, "shortest_distance_across_A": 2.65, "interface_dipole_eV": 0.21, "alignment": "staggered (type II), with the lower conduction edge in MoS₂ and the higher valence edge in AgAlTe₂"}, "standard_errors": {}, "definitions": {"valence_offset_eV": "The film's valence edge less the substrate's.", "conduction_offset_eV": "The film's conduction edge less the substrate's.", "work_of_separation_J_per_m2": "The energy to part the interface into two relaxed slabs, with the film still strained.", "shortest_distance_across_A": "The shortest distance between an atom of the substrate and one of the film.", "interface_dipole_eV": "How far joining raises the film's levels against the substrate's, from where a common vacuum level puts them."}, "search": ["the learned potential PET-MAD, with D3's dispersion, relaxed 32 placings of 2 pairs of endings, and has a work of separation of 0.24 J/m² for this one", "MoS₂ ends, before relaxing and in one cell of its face, in S, Mo at 1.6 Å", "AgAlTe₂ ends, before relaxing and in one cell of its face, in Ag, Te at 0.4 Å, Ag at 0.8 Å, Te at 1.2 Å"], "other_endings": ["in the same DFT with AgAlTe₂ ending in Te, Al at 0.5 Å, Te at 0.9 Å, Al at 1.3 Å, which ranks 0.05 J/m² behind: valence offset −0.36 eV, conduction offset +0.19 eV, dipole −0.15 eV and work of separation 0.18 J/m², with a bare ionisation energy of 5.95 eV for AgAlTe₂ and Te–S nearest across (its joined cell's furthest atom, of Al, moved 0.88 Å)"], "bonding": "shortest distance across 2.65 Å (Ag–S, the film's atom first); contacts within 1.17 times their covalent radii and 0.7 Å of both atoms' shortest: Ag–S 1.4 per nm² at 2.65 Å", "structure": {"cell_A": [[-6.355, 0.0, 0.0], [3.178, -11.007, 0.0], [0.0, 0.0, 60.48]], "symbols": "S Mo S S Mo S S Mo S S Mo S S Mo S S Mo S S Mo S S Mo S S Mo S S Mo S S Mo S S Mo S S Mo S S Mo S S Mo S S Mo S S Mo S S Mo S S Mo S S Mo S S Mo S S Mo S S Mo S S Mo S S Mo S S Mo S S Mo S S Mo S S Mo S S Mo S S Mo S S Mo S Te Al Te Al Te Ag Te Ag Te Al Te Al Te Ag Te Ag Te Al Te Al Te Ag Te Ag Te Al Te Al Te Ag Te Ag Te Al Te Al Te Ag Te Ag Te Al Te Al Te Ag Te Ag", "substrate_atoms": 96, "positions_from_the_learned_potential_A": [[-0.0, -7.33, 7.89], [-0.0, -5.5, 9.45], [-0.0, -7.33, 11.0], [-1.59, -8.26, 14.04], [-1.59, -6.42, 15.59], [-1.59, -8.26, 17.15], [-1.59, -6.42, 20.24], [-0.0, -7.34, 21.79], [-1.59, -6.42, 23.35], [0.0, -7.37, 26.38], [0.01, -5.52, 27.92], [0.01, -7.34, 29.49], [-1.59, -4.58, 7.89], [-1.59, -2.74, 9.45], [-1.59, -4.58, 11.0], [-3.18, -5.5, 14.04], [-3.18, -3.67, 15.59], [-3.18, -5.5, 17.15], [-3.18, -3.67, 20.24], [-1.59, -4.59, 21.79], [-3.18, -3.67, 23.35], [-1.59, -4.61, 26.36], [-1.58, -2.78, 27.91], [-1.58, -4.59, 29.47], [-3.18, -1.83, 7.89], [-0.0, -11.0, 9.45], [-3.18, -1.82, 11.0], [-4.77, -2.75, 14.04], [-4.77, -0.92, 15.59], [-4.77, -2.75, 17.15], [-4.77, -0.92, 20.24], [-3.18, -1.83, 21.79], [-4.77, -0.92, 23.35], [-3.18, -1.85, 26.36], [-3.17, -0.03, 27.94], [-3.19, -1.88, 29.44], [-3.18, -7.33, 7.89], [-3.18, -5.5, 9.45], [-3.18, -7.33, 11.0], [1.59, -8.26, 14.04], [1.59, -6.42, 15.59], [1.59, -8.26, 17.15], [1.59, -6.42, 20.24], [-3.18, -7.34, 21.79], [1.59, -6.42, 23.35], [-3.17, -7.37, 26.38], [-3.18, -5.52, 27.93], [-3.18, -7.35, 29.49], [-4.77, -4.58, 7.89], [-4.77, -2.74, 9.45], [-4.77, -4.58, 11.0], [0.0, -5.5, 14.04], [-0.0, -3.67, 15.59], [0.0, -5.5, 17.15], [0.0, -3.67, 20.24], [-4.77, -4.59, 21.79], [0.0, -3.67, 23.35], [-4.76, -4.62, 26.36], [-4.77, -2.78, 27.9], [-4.77, -4.6, 29.48], [-0.0, -1.83, 7.89], [3.18, -11.0, 9.45], [-0.0, -1.82, 11.0], [-1.59, -2.75, 14.04], [-1.59, -0.92, 15.59], [-1.59, -2.75, 17.15], [-1.59, -0.92, 20.24], [-0.0, -1.83, 21.79], [-1.59, -0.92, 23.35], [-0.0, -1.84, 26.36], [-0.0, -0.03, 27.94], [0.0, -1.87, 29.47], [1.59, -10.08, 7.89], [1.59, -8.25, 9.45], [1.59, -10.08, 11.0], [-3.18, 0.0, 14.04], [-0.0, -9.17, 15.59], [0.0, -11.01, 17.15], [0.0, -9.17, 20.24], [1.59, -10.09, 21.79], [0.0, -9.17, 23.35], [1.6, -10.11, 26.38], [1.59, -8.28, 27.94], [1.6, -10.11, 29.49], [-1.59, -10.08, 7.89], [-1.59, -8.25, 9.45], [-1.59, -10.08, 11.0], [-6.36, 0.0, 14.04], [-3.18, -9.17, 15.59], [-3.18, -11.01, 17.15], [-3.18, -9.17, 20.24], [-1.59, -10.09, 21.79], [-3.18, -9.17, 23.35], [-1.59, -10.1, 26.4], [-1.58, -8.27, 27.95], [-1.58, -10.12, 29.51], [-2.57, -9.53, 52.59], [-3.55, -7.77, 51.2], [-2.67, -5.34, 51.6], [-3.73, -3.48, 50.18], [-2.51, -1.25, 50.42], [-1.23, -10.05, 50.27], [0.76, -8.05, 49.6], [-1.12, -5.98, 49.35], [0.52, -3.77, 48.76], [-0.97, -1.6, 48.35], [-2.62, -10.55, 47.9], [2.19, -8.48, 47.46], [-2.54, -6.48, 46.98], [-4.16, -4.24, 46.59], [-2.37, -2.17, 46.18], [-4.17, -0.09, 45.77], [0.65, -8.9, 45.4], [-0.96, -6.91, 44.91], [0.49, -4.79, 44.48], [-0.97, -2.68, 44.04], [-5.71, -0.69, 43.55], [2.19, -9.49, 43.17], [-2.37, -7.41, 42.77], [-4.17, -5.33, 42.35], [-2.52, -3.13, 41.98], [-4.14, -1.14, 41.5], [0.49, -10.03, 41.06], [-0.97, -7.92, 40.62], [0.65, -5.93, 40.13], [-0.98, -3.72, 39.76], [-5.55, -1.64, 39.35], [2.19, -10.57, 38.94], [-2.52, -8.37, 38.57], [-4.14, -6.38, 38.08], [-2.68, -4.26, 37.64], [-4.19, -2.17, 37.17], [-2.55, -0.16, 36.77], [-0.94, -8.93, 36.33], [0.78, -6.77, 35.92], [-1.36, -4.84, 35.25], [0.53, -2.65, 35.18], [-1.03, -0.57, 34.67], [-2.59, -9.52, 34.17], [-3.58, -7.15, 34.31], [-2.45, -5.51, 32.82], [-3.63, -3.16, 33.57], [-2.18, -1.1, 32.49], [-1.1, -10.45, 32.04]], "relaxed_positions_A": [[-0.0, -7.33, 7.89], [-0.0, -5.5, 9.45], [-0.0, -7.33, 11.0], [-1.59, -8.26, 14.04], [-1.59, -6.42, 15.59], [-1.59, -8.26, 17.15], [-1.59, -6.42, 20.24], [0.0, -7.34, 21.79], [-1.59, -6.42, 23.35], [-0.0, -7.36, 26.41], [0.0, -5.52, 27.95], [0.01, -7.35, 29.52], [-1.59, -4.58, 7.89], [-1.59, -2.74, 9.45], [-1.59, -4.58, 11.0], [-3.18, -5.5, 14.04], [-3.18, -3.67, 15.59], [-3.18, -5.5, 17.15], [-3.18, -3.67, 20.24], [-1.59, -4.59, 21.79], [-3.18, -3.67, 23.35], [-1.59, -4.61, 26.39], [-1.59, -2.77, 27.93], [-1.58, -4.59, 29.49], [-3.18, -1.83, 7.89], [-0.0, -11.0, 9.45], [-3.18, -1.82, 11.0], [-4.77, -2.75, 14.04], [-4.77, -0.92, 15.59], [-4.77, -2.75, 17.15], [-4.77, -0.92, 20.24], [-3.18, -1.83, 21.79], [-4.77, -0.92, 23.35], [-3.18, -1.84, 26.37], [-3.17, -0.02, 27.95], [-3.19, -1.87, 29.47], [-3.18, -7.33, 7.89], [-3.18, -5.5, 9.45], [-3.18, -7.33, 11.0], [1.59, -8.26, 14.04], [1.59, -6.42, 15.59], [1.59, -8.26, 17.15], [1.59, -6.42, 20.24], [-3.18, -7.34, 21.79], [1.59, -6.42, 23.35], [-3.17, -7.36, 26.41], [-3.18, -5.52, 27.95], [-3.18, -7.35, 29.52], [-4.77, -4.58, 7.89], [-4.77, -2.74, 9.45], [-4.77, -4.58, 11.0], [0.0, -5.5, 14.04], [0.0, -3.67, 15.59], [0.0, -5.5, 17.15], [0.0, -3.67, 20.24], [-4.77, -4.59, 21.79], [0.0, -3.67, 23.35], [-4.76, -4.62, 26.38], [-4.77, -2.77, 27.91], [-4.77, -4.59, 29.5], [-0.0, -1.83, 7.89], [3.18, -11.0, 9.45], [-0.0, -1.82, 11.0], [-1.59, -2.75, 14.04], [-1.59, -0.92, 15.59], [-1.59, -2.75, 17.15], [-1.59, -0.92, 20.24], [0.0, -1.83, 21.79], [-1.59, -0.92, 23.35], [-0.0, -1.84, 26.38], [-0.0, -0.02, 27.96], [0.0, -1.87, 29.49], [1.59, -10.08, 7.89], [1.59, -8.25, 9.45], [1.59, -10.08, 11.0], [-3.18, 0.0, 14.04], [0.0, -9.17, 15.59], [0.0, -11.01, 17.15], [0.0, -9.17, 20.24], [1.59, -10.09, 21.79], [0.0, -9.17, 23.35], [1.59, -10.11, 26.4], [1.59, -8.27, 27.95], [1.59, -10.11, 29.51], [-1.59, -10.08, 7.89], [-1.59, -8.25, 9.45], [-1.59, -10.08, 11.0], [-6.36, 0.0, 14.04], [-3.18, -9.17, 15.59], [-3.18, -11.01, 17.15], [-3.18, -9.17, 20.24], [-1.59, -10.09, 21.79], [-3.18, -9.17, 23.35], [-1.59, -10.1, 26.42], [-1.59, -8.27, 27.97], [-1.58, -10.12, 29.53], [-2.58, -9.53, 52.59], [-3.56, -7.77, 51.21], [-2.67, -5.35, 51.6], [-3.73, -3.49, 50.18], [-2.52, -1.26, 50.42], [-1.23, -10.05, 50.27], [0.76, -8.05, 49.6], [-1.12, -5.98, 49.35], [0.51, -3.77, 48.76], [-0.97, -1.6, 48.35], [-2.63, -10.55, 47.91], [2.18, -8.49, 47.46], [-2.54, -6.49, 46.98], [-4.16, -4.25, 46.59], [-2.38, -2.17, 46.19], [-4.17, -0.09, 45.77], [0.65, -8.9, 45.4], [-0.96, -6.91, 44.91], [0.49, -4.79, 44.48], [-0.97, -2.68, 44.04], [-5.71, -0.69, 43.55], [2.19, -9.49, 43.18], [-2.38, -7.41, 42.77], [-4.17, -5.33, 42.36], [-2.53, -3.13, 41.99], [-4.14, -1.14, 41.5], [0.49, -10.03, 41.06], [-0.97, -7.92, 40.63], [0.64, -5.93, 40.13], [-0.99, -3.72, 39.76], [-5.55, -1.64, 39.35], [2.19, -10.58, 38.94], [-2.53, -8.37, 38.57], [-4.14, -6.38, 38.08], [-2.68, -4.27, 37.64], [-4.2, -2.17, 37.17], [-2.56, -0.15, 36.76], [-0.96, -8.93, 36.32], [0.76, -6.77, 35.92], [-1.4, -4.79, 35.25], [0.55, -2.65, 35.16], [-1.03, -0.57, 34.68], [-2.61, -9.5, 34.16], [-3.6, -7.13, 34.31], [-2.44, -5.52, 32.81], [-3.6, -3.14, 33.57], [-2.14, -1.11, 32.45], [-1.07, -10.47, 32.11]], "largest_force_eV_per_A": 0.041}, "notes_on_the_results": {"warnings": ["Alone, the slab of AgAlTe₂ has rearranged, moving an atom of Ag by 1.3 Å. Its bare levels are that slab's, and the work is measured against it."]}, "run_times": ["structure search with the learned potential PET-MAD and D3 (144 atoms): 239 s on 16 vCPUs (AMD EPYC).", "r²SCAN+rVV10 potentials and edges of a bulk crystal in our DFT code, 2 runs (3 to 8 atoms): 5 to 9 s each on 16 vCPUs (AMD EPYC).", "HSE06 band edges of a bulk crystal in our DFT code, 2 runs (3 to 8 atoms): 17 s each on 16 vCPUs (AMD EPYC).", "r²SCAN+rVV10 relaxation of a slab in our DFT code, 5 runs (48 to 144 atoms): 62 to 421 s each on 16 vCPUs (Intel Xeon).", "r²SCAN+rVV10 single point of a slab in our DFT code, 5 runs (48 to 144 atoms): 37 to 232 s each on 16 vCPUs (Intel Xeon)."]}